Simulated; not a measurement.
{"formula": "Ag4Al", "space_group": "P2_13", "property": "orbital make-up of the electronic states", "method": {"name": "r²SCAN, with Löwdin's projections of the states", "program": "our DFT code", "known_error": "In our tests on 61 crystals, our DFT code and VASP agreed within 0.05 eV on a centre and 1 point on a share nine times in ten, but another choice of orbitals often changes a share by 10 to 60% of itself, and typically moves a centre by 0.1 eV, or by 0.3 for an early metal's d and 0.7 for a metal's p."}, "notes": ["Our DFT code projects the states on free atoms' orbitals, made orthogonal by Löwdin's method, and our own script averages over energy, so counts and shares are approximate.", "A shell's centre is the mean energy of the middle 80% of its filled states, over all its element's atoms, and its marks are the means around their 10% and 90% points. Its count includes its share of the bonds, so a formally empty shell has one too.", "Energies are from the Fermi level, and states are counted down to −12 eV, or −17 for Al 3p. A shell may have gaps between its marks, so its centre is a mean and needn't be a level. Weight in a distant band can pull a mark far out, and the centre too.", "Densities of states are of both spins, and are converged to about 5%, except beside narrow peaks and in dips. Those at the Fermi level are averaged over about 0.1 eV, so beside a steep edge they take in its tail."], "caution": "Some of these results are doubtful; see the notes after them.", "structure": {"cell": {"a": 6.962}, "sites": [["Ag", "4a", 0.0643, 0.0643, 0.0643], ["Ag", "12b", 0.0421, 0.8705, 0.7001], ["Al", "4a", 0.6892, 0.6892, 0.6892]], "relaxed_in": "r²SCAN", "starting_structure": "a guess, made by putting other elements into another crystal's structure, and relaxing or resizing it with learned potentials"}, "values": {"filled_shells": {"Ag 4d": {"electrons_per_atom": 9.8, "centre_eV": -5.02, "lower_mark_eV": -6.4, "upper_mark_eV": -3.7}, "Al 3p": {"electrons_per_atom": 2.8, "centre_eV": -3.21, "lower_mark_eV": -6.6, "upper_mark_eV": -0.4}}, "states_at_the_fermi_level_per_eV_per_atom": 0.25, "mean_states_per_eV_per_atom_in_ranges_from_the_fermi_level": {"−1.5 to 0 eV": 0.31, "−0.3 to 0 eV": 0.25, "0 to 0.3 eV": 0.18, "0 to 1.5 eV": 0.2}, "shares_at_the_fermi_level_percent": {"Al 3p": 39, "Ag 4d": 13, "the rest": 48}, "states_at_the_fermi_level_per_eV_per_atom_of_its_element": {"Ag 4d": 0.041, "Al 3p": 0.49}}, "ground_state": {"method": "r²SCAN", "program": "our DFT code", "energy_above_hull_meV_per_atom": 0, "magnetic_order": "none"}, "notes_on_the_results": {"notes": ["Within 1.5 eV of the Fermi level the density of states, per eV and atom and averaged over about 0.1 eV, is highest (0.35) at −0.65 eV. Within 1.5 eV of the Fermi level it is lowest (0.14) at +0.40 eV.", "The rest of the states lies in shells that aren't named, such as most elements' outer s, or in no orbital, as between the atoms. At the Fermi level it is so large that the named shells are a poor description. Most metals' empty p shells aren't projected on, so their neighbours' counts and shares take in part of that weight.", "The remaining notes are on the crystal's structure and ground state.", "Learned potentials relaxed some other structures of this formula and put them higher, and DFT didn't calculate them, so one may still be lower."]}, "run_times": {"this_property": ["Our DFT code, r²SCAN single point with density of states (20 atoms, 5×5×5 k-mesh, 10×10×10 k-mesh for the density of states): 54 s on 16 vCPUs (AMD EPYC)."]}}